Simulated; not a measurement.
{"formula": "CuZr5S10", "space_group": "P1", "property": "orbital make-up of the electronic states", "method": {"name": "r²SCAN, with Löwdin's projections of the states", "program": "our DFT code", "known_error": "In our tests on 61 crystals, our DFT code and VASP agreed within 0.05 eV on a centre and 1 point on a share nine times in ten, but another choice of orbitals often changes a share by 10 to 60% of itself, and typically moves a centre by 0.1 eV, or by 0.3 for an early metal's d and 0.7 for a metal's p."}, "notes": ["Our DFT code projects the states on free atoms' orbitals, made orthogonal by Löwdin's method, and our own script averages over energy, so counts and shares are approximate.", "A shell's centre is the mean energy of the middle 80% of its filled states, over all its element's atoms, and its marks are the means around their 10% and 90% points. Its count includes its share of the bonds, so a formally empty shell has one too.", "Energies are from the Fermi level, and states are counted down to −12 eV, or −17 for Zr 4d and S 3p. A shell may have gaps between its marks, so its centre is a mean and needn't be a level. Weight in a distant band can pull a mark far out, and the centre too.", "Densities of states are of both spins, and are converged to about 5%, except beside narrow peaks and in dips. Those at the Fermi level are averaged over about 0.1 eV, so beside a steep edge they take in its tail.", "The rest of the states lies in shells that aren't named, such as most elements' outer s, or in no orbital, as between the atoms. Most metals' empty p shells aren't projected on, so their neighbours' counts and shares take in part of that weight."], "values": {"filled_shells": {"Cu 3d": {"electrons_per_atom": 9.6, "centre_eV": -3.27, "lower_mark_eV": -5.2, "upper_mark_eV": -2.0}, "Zr 4d": {"electrons_per_atom": 2.7, "centre_eV": null, "lower_mark_eV": null, "upper_mark_eV": -2.1}, "S 3p": {"electrons_per_atom": 4.6, "centre_eV": -3.97, "lower_mark_eV": -5.6, "upper_mark_eV": -2.2}}, "states_at_the_fermi_level_per_eV_per_atom": 0.37, "mean_states_per_eV_per_atom_in_ranges_from_the_fermi_level": {"−1.5 to 0 eV": 0.049, "−0.3 to 0 eV": 0.21, "0 to 0.3 eV": 0.44, "0 to 1.5 eV": 0.57}, "shares_at_the_fermi_level_percent": {"Zr 4d": 72, "S 3p": 18, "Cu 3d": 2, "the rest": 7}, "states_at_the_fermi_level_per_eV_per_atom_of_its_element": {"Cu 3d": 0.14, "Zr 4d": 0.85, "S 3p": 0.11}}, "structure": {"cell": {"a": 6.357, "b": 7.1, "c": 8.797, "alpha": 105.62, "beta": 111.2, "gamma": 89.96}, "sites": [["Cu", "1a", 0, 0, 0], ["Zr", "1a", 0.0089, 0.9739, 0.3548], ["Zr", "1a", 0.2163, 0.3706, 0.7507], ["Zr", "1a", 0.4091, 0.7695, 0.1545], ["Zr", "1a", 0.6098, 0.1697, 0.5513], ["Zr", "1a", 0.8071, 0.5745, 0.9537], ["S", "1a", 0.0944, 0.7169, 0.8518], ["S", "1a", 0.1249, 0.6298, 0.2474], ["S", "1a", 0.2967, 0.1239, 0.2556], ["S", "1a", 0.3247, 0.0283, 0.6489], ["S", "1a", 0.498, 0.5156, 0.6574], ["S", "1a", 0.5254, 0.4288, 0.0488], ["S", "1a", 0.6885, 0.9224, 0.0536], ["S", "1a", 0.725, 0.8273, 0.4481], ["S", "1a", 0.896, 0.3156, 0.4583], ["S", "1a", 0.9257, 0.2253, 0.8503]], "relaxed_in": "r²SCAN", "starting_structure": "a guess, made by putting other elements into another crystal's structure, and relaxing or resizing it with learned potentials"}, "ground_state": {"method": "r²SCAN", "program": "our DFT code", "energy_above_hull_meV_per_atom": 20, "magnetic_order": "none"}, "notes_on_the_results": {"notes": ["Part of Zr 4d lies far down, among the s bands, which pull its lower mark down to −11.1 eV, and can pull its centre too, which comes out at −4.66 eV, so neither is given as a value.", "Within 1.5 eV of the Fermi level the density of states, per eV and atom and averaged over about 0.1 eV, is highest (0.79) at +0.50 eV. Unaveraged, it is under 0.002, as in a gap or a very light band, from about −1.38 to −0.33 eV.", "The remaining notes are on the crystal's structure and ground state.", "The ground state's Fermi level lies about 0.3 eV above a gap of about 1.1 eV, with 1 electron between them for every 16 atoms."]}, "run_times": {"this_property": ["Our DFT code, r²SCAN single point with density of states (16 atoms, 180 k-points, 990-point k-mesh for the density of states): 3.0 min on 16 vCPUs (AMD EPYC)."]}}